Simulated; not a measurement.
{"material": "4H SiC(11-20) on Pnna GeAsSe(001)", "family": "junctions of semiconductors and insulators", "design": {"substrate": "GeAsSe", "film": "SiC 4H", "fit": 1}, "method": "One abrupt interface between two stoichiometric slabs in vacuum, at 0 K, with the film strained to the substrate. Indices are on the axes of each space group's standard setting. Each crystal was relaxed beforehand in r²SCAN+rVV10 in VASP. The learned potential PET-MAD ranked its faces and endings, and with D3 chose the arrangement, and but for magnetic metals and some other magnets set the film's thinning and inner displacements and each slab's far face, which DFT holds as they are. r²SCAN+rVV10 in our DFT code (PAW, 480 eV, dipole correction) relaxed up to 6 Å on each side of the interface, and the same atoms of each slab alone, for up to three pairs of endings. The values are those of the pair with the highest work of separation less the cost of its two cuts, which is the potential's less what the bare slabs gain in DFT. Band edges are those of the unstrained bulk crystals in HSE06, plus any spin–orbit shift from r²SCAN in VASP, lined up by the atoms' potentials in each slab's middle, and followed to the interface along any field there.", "check_against_measurements": {"summary": "The valence offsets were compared with published measurements on 103 pairs, whatever face was measured, and the conduction offsets on 40, many of them derived from measured gaps. They were 0.91 and 0.93 eV off (root mean square). Half of the valence offsets were within 0.38 eV, but 19 missed by over 1 eV, and the worst by 3.9 eV. Sorted afterwards, those with a face that is said to be made neutral by a partly filled plane, or with a warning of a field, did no better than predicting no change, and those with a gap of over 6 eV were about 1.2 eV off. The work and the dipole are unchecked. About a fifth of the library was added after this comparison: most of its magnets, ordered alloys and semimetals, every crystal of over 24 atoms, and those with Pr, Nd or a noble gas.", "properties": {"valence offset": {"bar": "missed, with a mean error in a change of 0.92 eV, against a bar of 0.35 and 1.76 for predicting no change", "least_change_taken_as_resolved": "0.95 eV"}, "conduction offset": {"bar": "missed, with a mean error in a change of 0.70 eV, against a bar of 0.35 and 1.42 for predicting no change", "least_change_taken_as_resolved": "0.95 eV"}}}, "warnings": ["Nothing tests how far the two crystals would react in time, or whether this interface could be grown. Other faces, endings or oxygen contents can give very different values."], "substrate": {"formula": "GeAsSe", "space_group": "Pnna", "lattice_lengths_A": [5.091, 10.189, 11.843], "face": "(001)", "cells_in_the_ending": 1, "outer_planes_before_relaxing": "As₂Se₂, Ge₃ at 1.6 Å, Ge at 1.8 Å", "on_the_relaxed_bare_face": "each element's outermost atom lies at a depth of 0.0 Å for Se, 0.3 Å for As and 1.5 Å for Ge", "hse06_gap_eV": 2.28, "r2scan_rvv10_gap_without_spin_orbit_coupling_eV": 1.83, "spin_orbit_coupling_included": true, "bare_ionisation_energy_eV": 6.04, "bare_electron_affinity_eV": 3.76}, "film": {"formula": "SiC", "space_group": "P6_3mc (4H)", "lattice_lengths_A": [3.074, 3.074, 10.063], "face": "(11-20)", "cells_in_the_ending": 1, "outer_planes_before_relaxing": "Si₄C₄, Si₄C₄ at 1.5 Å", "on_the_relaxed_bare_face": "each element's outermost atom lies at a depth of 0.0 Å for C and 0.2 Å for Si", "note": "The lattice lengths are the unstrained crystal's, and the bare levels the strained film's.", "hse06_gap_eV": 3.14, "r2scan_rvv10_gap_without_spin_orbit_coupling_eV": 2.57, "spin_orbit_coupling_included": false, "bare_ionisation_energy_eV": 6.48, "bare_electron_affinity_eV": 3.34}, "fit": "1 cell of SiC(11-20) on 1 of GeAsSe(001), with [1-100] along [100], in 51.9 Å² and 144 atoms; the film is strained by +1.2% and −4.4% in the plane and +1.1% along its normal", "values": {"valence_offset_eV": 0.19, "conduction_offset_eV": 1.05, "work_of_separation_J_per_m2": 1.01, "shortest_distance_across_A": 2.06, "interface_dipole_eV": 0.63, "alignment": "staggered (type II), with the lower conduction edge in GeAsSe and the higher valence edge in SiC"}, "standard_errors": {}, "definitions": {"valence_offset_eV": "The film's valence edge less the substrate's.", "conduction_offset_eV": "The film's conduction edge less the substrate's.", "work_of_separation_J_per_m2": "The energy to part the interface into two relaxed slabs, with the film still strained.", "shortest_distance_across_A": "The shortest distance between an atom of the substrate and one of the film.", "interface_dipole_eV": "How far joining raises the film's levels against the substrate's, from where a common vacuum level puts them."}, "search": ["the learned potential PET-MAD, with D3's dispersion, relaxed 32 placings, and has a work of separation of 1.05 J/m² for this one", "GeAsSe ends, before relaxing and in one cell of its face, in As₂Se₂, Ge₃ at 1.6 Å, Ge at 1.8 Å", "SiC ends, before relaxing and in one cell of its face, in Si₄C₄, Si₄C₄ at 1.5 Å"], "other_endings": [], "bonding": "shortest distance across 2.06 Å (C–As, the film's atom first); contacts within 1.17 times their covalent radii and 0.7 Å of both atoms' shortest: C–As 1.9 per nm² at 2.06 Å, Si–Se 3.9 per nm² at 2.44–2.57 Å, Si–As 3.9 per nm² at 2.48–2.55 Å", "structure": {"cell_A": [[5.091, 0.0, 0.0], [0.0, 10.189, 0.0], [0.0, 0.0, 53.76]], "symbols": "Se Se As As Ge Ge Ge Ge As As Se Se Se Se As As Ge Ge Ge Ge As As Se Se Se Se As As Ge Ge Ge Ge As As Se Se Se Se As As Ge Ge Ge Ge As As Se Se Si Si Si Si C C C C Si Si Si Si C C C C Si Si Si Si C C C C Si Si Si Si C C C C Si Si Si Si C C C C Si Si Si Si C C C C Si Si Si Si C C C C Si Si Si Si C C C C Si Si Si Si C C C C Si Si Si Si C C C C Si Si Si Si C C C C Si Si Si Si C C C C", "substrate_atoms": 48, "positions_from_the_learned_potential_A": [[4.74, 1.58, 6.83], [2.9, 8.61, 6.83], [0.4, 5.96, 7.11], [2.15, 4.23, 7.11], [3.82, 10.19, 8.32], [1.52, 7.64, 8.51], [1.03, 2.56, 8.51], [3.82, 5.1, 8.71], [0.41, 9.31, 9.91], [2.15, 0.88, 9.91], [4.72, 3.49, 10.19], [2.92, 6.7, 10.19], [0.36, 6.69, 12.81], [2.18, 3.5, 12.81], [4.69, 0.87, 13.05], [2.95, 9.32, 13.05], [1.27, 5.09, 14.3], [3.6, 2.55, 14.47], [4.04, 7.64, 14.47], [1.27, 0.0, 14.65], [4.69, 4.22, 15.9], [2.95, 5.97, 15.9], [0.36, 8.6, 16.13], [2.18, 1.59, 16.13], [4.73, 1.59, 18.73], [2.91, 8.6, 18.73], [0.4, 5.97, 18.97], [2.15, 4.22, 18.97], [3.82, 0.0, 20.22], [1.5, 7.64, 20.39], [1.05, 2.55, 20.39], [3.82, 5.09, 20.57], [0.4, 9.32, 21.82], [2.15, 0.87, 21.82], [4.73, 3.5, 22.06], [2.91, 6.69, 22.06], [0.1, 6.4, 24.73], [2.17, 3.46, 24.7], [4.9, 0.99, 24.87], [3.22, 9.35, 24.93], [1.69, 5.32, 26.22], [3.71, 2.62, 26.26], [4.29, 7.72, 26.45], [1.55, 0.18, 26.37], [4.89, 4.19, 27.64], [3.7, 6.18, 28.36], [1.11, 8.51, 27.77], [2.22, 1.8, 27.98], [2.82, 3.21, 46.68], [2.43, 8.3, 46.68], [1.06, 0.68, 46.66], [4.19, 5.78, 46.66], [2.61, 1.48, 46.93], [2.65, 6.57, 46.92], [0.88, 9.13, 46.85], [4.37, 4.04, 46.86], [0.12, 3.35, 45.37], [0.04, 8.45, 45.37], [3.43, 0.8, 45.39], [1.82, 5.9, 45.39], [0.05, 1.47, 45.34], [0.11, 6.56, 45.34], [3.42, 9.1, 45.34], [1.83, 4.0, 45.35], [2.66, 3.34, 43.77], [2.6, 8.44, 43.77], [0.89, 0.79, 43.77], [4.36, 5.89, 43.76], [2.62, 1.45, 43.79], [2.63, 6.54, 43.79], [0.87, 9.08, 43.78], [4.39, 3.99, 43.78], [0.1, 3.35, 42.23], [0.06, 8.44, 42.23], [3.44, 0.8, 42.23], [1.81, 5.89, 42.24], [0.08, 1.45, 42.23], [0.09, 6.55, 42.23], [3.42, 9.09, 42.23], [1.83, 3.99, 42.23], [2.64, 3.34, 40.68], [2.61, 8.44, 40.68], [0.9, 0.8, 40.68], [4.35, 5.89, 40.68], [2.63, 1.45, 40.68], [2.63, 6.55, 40.68], [0.88, 9.09, 40.68], [4.37, 3.99, 40.68], [0.1, 3.34, 39.12], [0.07, 8.44, 39.12], [3.44, 0.8, 39.12], [1.81, 5.89, 39.12], [0.08, 1.45, 39.12], [0.08, 6.55, 39.12], [3.43, 9.09, 39.12], [1.82, 3.99, 39.13], [2.64, 3.34, 37.57], [2.61, 8.44, 37.57], [0.9, 0.8, 37.57], [4.35, 5.89, 37.57], [2.63, 1.45, 37.57], [2.63, 6.55, 37.57], [0.88, 9.09, 37.57], [4.37, 3.99, 37.57], [0.1, 3.34, 36.02], [0.07, 8.44, 36.02], [3.44, 0.8, 36.02], [1.81, 5.89, 36.02], [0.08, 1.45, 36.02], [0.08, 6.55, 36.02], [3.43, 9.09, 36.02], [1.82, 3.99, 36.02], [2.65, 3.34, 34.47], [2.61, 8.44, 34.46], [0.89, 0.8, 34.46], [4.35, 5.89, 34.47], [2.62, 1.45, 34.47], [2.63, 6.55, 34.47], [0.88, 9.09, 34.46], [4.37, 3.99, 34.46], [0.11, 3.34, 32.91], [0.06, 8.45, 32.91], [3.44, 0.8, 32.91], [1.81, 5.89, 32.93], [0.08, 1.45, 32.91], [0.08, 6.55, 32.91], [3.42, 9.09, 32.91], [1.84, 3.99, 32.94], [2.65, 3.34, 31.37], [2.62, 8.47, 31.32], [0.87, 0.82, 31.31], [4.34, 5.88, 31.38], [2.6, 1.45, 31.35], [2.62, 6.57, 31.36], [0.89, 9.1, 31.35], [4.37, 4.0, 31.35], [0.18, 3.26, 29.86], [5.06, 8.46, 29.89], [3.52, 0.74, 29.88], [1.75, 5.79, 29.92], [0.05, 1.46, 29.81], [0.05, 6.58, 29.78], [3.42, 9.12, 29.82], [1.81, 4.02, 29.94]], "relaxed_positions_A": [[4.74, 1.58, 6.83], [2.9, 8.61, 6.83], [0.4, 5.96, 7.11], [2.15, 4.23, 7.11], [3.82, 10.19, 8.32], [1.52, 7.64, 8.51], [1.03, 2.56, 8.51], [3.82, 5.1, 8.71], [0.41, 9.31, 9.91], [2.15, 0.88, 9.91], [4.72, 3.49, 10.19], [2.92, 6.7, 10.19], [0.36, 6.69, 12.81], [2.18, 3.5, 12.81], [4.69, 0.87, 13.05], [2.95, 9.32, 13.05], [1.27, 5.09, 14.3], [3.6, 2.55, 14.47], [4.04, 7.64, 14.47], [1.27, 0.0, 14.65], [4.69, 4.22, 15.9], [2.95, 5.97, 15.9], [0.36, 8.6, 16.13], [2.18, 1.59, 16.13], [4.73, 1.59, 18.73], [2.91, 8.6, 18.73], [0.4, 5.97, 18.97], [2.15, 4.22, 18.97], [3.82, 0.0, 20.22], [1.5, 7.64, 20.39], [1.05, 2.55, 20.39], [3.82, 5.09, 20.57], [0.4, 9.32, 21.82], [2.15, 0.87, 21.82], [4.73, 3.5, 22.06], [2.91, 6.69, 22.06], [0.12, 6.43, 24.7], [2.13, 3.46, 24.67], [4.9, 0.98, 24.84], [3.23, 9.35, 24.93], [1.7, 5.32, 26.19], [3.69, 2.61, 26.24], [4.32, 7.72, 26.44], [1.55, 0.21, 26.37], [4.9, 4.2, 27.61], [3.72, 6.19, 28.34], [1.14, 8.52, 27.75], [2.17, 1.84, 27.98], [2.82, 3.22, 46.7], [2.42, 8.31, 46.69], [1.06, 0.69, 46.68], [4.19, 5.78, 46.68], [2.6, 1.48, 46.94], [2.64, 6.58, 46.94], [0.88, 9.14, 46.87], [4.37, 4.05, 46.87], [0.11, 3.36, 45.38], [0.04, 8.46, 45.38], [3.42, 0.81, 45.41], [1.82, 5.9, 45.4], [0.04, 1.47, 45.36], [0.1, 6.57, 45.36], [3.42, 9.11, 45.36], [1.82, 4.01, 45.36], [2.65, 3.35, 43.78], [2.59, 8.44, 43.78], [0.89, 0.8, 43.78], [4.36, 5.9, 43.78], [2.62, 1.46, 43.81], [2.62, 6.55, 43.81], [0.86, 9.09, 43.8], [4.38, 4.0, 43.8], [0.1, 3.35, 42.24], [0.05, 8.45, 42.24], [3.43, 0.81, 42.25], [1.81, 5.9, 42.25], [0.07, 1.46, 42.24], [0.08, 6.56, 42.24], [3.42, 9.1, 42.24], [1.82, 4.0, 42.25], [2.64, 3.35, 40.69], [2.6, 8.45, 40.69], [0.89, 0.81, 40.69], [4.35, 5.9, 40.69], [2.62, 1.46, 40.69], [2.62, 6.55, 40.69], [0.88, 9.09, 40.69], [4.36, 4.0, 40.69], [0.09, 3.35, 39.14], [0.06, 8.45, 39.14], [3.44, 0.81, 39.14], [1.8, 5.9, 39.14], [0.07, 1.46, 39.14], [0.07, 6.55, 39.14], [3.42, 9.09, 39.14], [1.82, 4.0, 39.14], [2.64, 3.35, 37.59], [2.6, 8.45, 37.59], [0.89, 0.81, 37.59], [4.35, 5.9, 37.59], [2.62, 1.46, 37.59], [2.62, 6.55, 37.59], [0.88, 9.09, 37.59], [4.36, 4.0, 37.59], [0.09, 3.35, 36.03], [0.06, 8.45, 36.03], [3.44, 0.81, 36.03], [1.8, 5.9, 36.03], [0.07, 1.46, 36.03], [0.07, 6.55, 36.03], [3.42, 9.09, 36.03], [1.82, 4.0, 36.03], [2.64, 3.35, 34.49], [2.6, 8.45, 34.48], [0.89, 0.81, 34.47], [4.35, 5.9, 34.48], [2.62, 1.46, 34.48], [2.62, 6.56, 34.48], [0.88, 9.1, 34.47], [4.37, 4.0, 34.48], [0.1, 3.35, 32.93], [0.05, 8.46, 32.92], [3.43, 0.8, 32.92], [1.8, 5.89, 32.94], [0.07, 1.46, 32.92], [0.08, 6.56, 32.92], [3.41, 9.09, 32.92], [1.83, 4.0, 32.95], [2.64, 3.35, 31.38], [2.61, 8.48, 31.33], [0.87, 0.83, 31.32], [4.34, 5.89, 31.39], [2.6, 1.46, 31.36], [2.61, 6.58, 31.37], [0.88, 9.11, 31.35], [4.36, 4.01, 31.36], [0.17, 3.28, 29.88], [5.06, 8.47, 29.89], [3.51, 0.75, 29.89], [1.75, 5.79, 29.93], [0.05, 1.47, 29.8], [0.05, 6.59, 29.77], [3.41, 9.13, 29.81], [1.8, 4.02, 29.93]], "largest_force_eV_per_A": 0.024}, "run_times": ["structure search with the learned potential PET-MAD and D3 (144 atoms): 555 s on 16 vCPUs (AMD EPYC).", "r²SCAN+rVV10 potentials and edges of a bulk crystal in our DFT code, 2 runs (8 to 24 atoms): 9 to 32 s each on 16 vCPUs (AMD EPYC, Intel Xeon).", "HSE06 band edges of a bulk crystal in our DFT code (24 atoms): 33 s on 60 vCPUs (Intel Xeon).", "HSE06 band edges of a bulk crystal in our DFT code (8 atoms): 6 s on 16 vCPUs (AMD EPYC).", "r²SCAN+rVV10 relaxation of a slab in our DFT code, 3 runs (48 to 144 atoms): 55 to 409 s each on 16 vCPUs (AMD EPYC, Intel Xeon).", "r²SCAN+rVV10 single point of a slab in our DFT code, 3 runs (48 to 144 atoms): 19 to 160 s each on 16 vCPUs (AMD EPYC, Intel Xeon)."]}